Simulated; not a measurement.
{"film": "amorphous In–Ga–Zn oxide (In:Ga:Zn = 3:1:1)", "defect": "an added N₂ molecule", "series": "N₂ molecules in amorphous In–Ga–Zn oxide (In:Ga:Zn = 3:1:1), from site to site", "method": "Plane-wave PAW DFT in our DFT code, at the one k-point (¼, ¼, ¼) and at the film's own fixed lattice. r²SCAN found the structures, with the middle of a smooth cutoff at 330 eV in the searches and then at 540 eV. HSE06, DD-PBE0 and HISS are single points at those structures, at 510 eV. DD-PBE0 has 1/ε∞ = 0.26 of exact exchange, by the film's calculated ε∞, and HISS is a double range-separated hybrid. An even number of electrons was relaxed without spin, and then tested for a lower magnetic state in r²SCAN, but not in the hybrids. \"HSE06, relaxed\" is no single point, but has each structure converged again in HSE06. At each charge DFT relaxed starting structures about the site. Where a first round of those gave a form of the wanted sort, with an even number of electrons, a learned potential proposed more. The lowest form of that sort was taken, which needn't be the lowest in the cell. Where hops were searched, it then settled, step by step, into any lower minimum that it reaches with its charge kept, either over less than 0.2 eV or, if that minimum is no hop away, by a way no higher than its lowest hop. The film wasn't annealed about it. Only whole, neutral N₂ was searched. The first starts lay within about 3.5 Å of the chosen O, and were followed wherever they relaxed to. No dispersion correction was added, which would lower a molecule's energy in the film. Its turning and rattling are treated as harmonic vibrations, which is crude in a wide void. A hop moves the defect by over 1.5 Å, or changes which anions are bonded to each other. It keeps its charge all the way, and in r²SCAN has a barrier back of at least 0.15 eV. Ways on which the charge leaves for a band weren't aimed at, and don't count. A hop may only cross the void that it's in, and leaving that can take several times as much, so the lowest doesn't show how mobile it is. It starts beside its cell's widest void, so the barriers to leaving that are probably higher than those between narrower places. A hop's barrier is r²SCAN's highest saddle over the start, with no zero-point energy or correction for images. Where it has several, those within 0.1 eV of that one were tested too, and some lower ones, as where its prefactor is large. Its rate adds the waiting time over any of them that lengthens the wait by a quarter or more in some method. An untested one may still be the slowest. A rate is along that one way, and counts no time in any minimum but the start. A hop's end may fall further. A single hop may be undone, so these aren't the activation energies of diffusion. Climbing-image nudged elastic bands (NEBs) ran towards the likeliest neighbouring minima. A saddle was sought at each hump, and any that converged was relaxed down both sides, until saddles, or NEBs with no hump, joined the two ends, or a few rounds had run. The lowest hops found are given, with each sort of end in turn. Rates are from harmonic transition-state theory with quantum modes and no thermal expansion, times Skodje and Truhlar's tunnelling factor for a parabolic barrier. A prefactor is one saddle's rate divided by exp(−barrier/kT), so it includes the zero-point energy, which the barrier leaves out. Every method's rate has r²SCAN's prefactor, in which any other mode within 15 cm⁻¹ of zero counts as 15. The modes are the whole cell's, at the lower cutoff. Structures and charges are r²SCAN's. A way that was still unjoined after a few rounds of NEBs was dropped, unless those put it under every joined hop, in which case more were run. In, Ga and Zn count as bonded to O, F or N within 2.65, 2.35 and 2.5 Å, and to Cl within 0.35 more. Two anions are bonded within 2.1 Å, or 2.3 with Cl. A metal's count of O leaves out an added O₂. Its bond to O is broken or made if it passes that length by 0.15 Å on both sides.", "film's_making": "The film is modelled by 8 cubic, periodic and stoichiometric cells of 168 atoms, with no surface and no hydrogen of their own. A learned potential cooled each from a melt, at 10 K/ps from 1,900 to 700 K, at no pressure. r²SCAN relaxed the cells to zero pressure, though a cube keeps a shear stress of about 1 GPa, and aged them: it put a vacancy (neutral, and +2) or a proton at each O, or a hydride beside each metal atom, relaxed, undid that and relaxed again, and kept any form that was over 0.04 eV lower with no O–O or metal–metal bond. A wider search can still find lower ones. A sputtered or ALD film isn't made so, and its structure may differ.", "known_errors": "At 14 sites of seven such defects in two compositions, r²SCAN's search was repeated with about twice the starts and paths. Two, of F and Cl in an O's place, found lower starts and hadn't ended. Of the others' 14 lowest barriers, eight stayed within 0.05 eV, and six fell, by 3 to 23%, so a lower hop is often missed. Converged again in cells four times as large, in r²SCAN at the lower cutoff, 13 barriers moved by 0.06 eV (root mean square; 4% of their mean), and one of them by about 20%. Another, which moves 26 atoms, didn't converge there. At the same structures, 94 r²SCAN barriers, none of them O₂'s, differed in VASP by 0.05 eV (root mean square; 4% of their mean), and the oxide ion's by 9%. Against the RPA at the same structures, 131 barriers of F, Cl, N₂ and the oxide ion differed by 8% in r²SCAN, 4% in HSE06, 5% in DD-PBE0 and 14% in HISS (root mean squares, over their mean of 1.3 eV). These defects' prefactors weren't tested, and nor was the harmonic approximation.", "lab_check": "We know of no measured barrier or rate that is surely this defect's, so these values are unchecked.", "cell": {"atoms": "In42 Ga14 Zn14 O98", "side_Å": 13.07, "film's_density_g/cm³": 6.27}, "site": "cell 5, site 159, an O that was chosen beside its cell's widest void", "charges": [{"charge": "0", "start": {"it_is": "an N₂ molecule", "bonds": ["N–N at 1.098 Å"], "its_anions": [{"atom": "N", "its_metals_(and_how_many_O_each_has)": "none", "Bader_charge_e": -0.07}, {"atom": "N", "its_metals_(and_how_many_O_each_has)": "In at 2.59 Å (5 O)", "Bader_charge_e": -0.06}]}, "search": "12 relaxations at neighbouring places, 8 NEBs and 4 saddles, some of which may be the same", "hops": [{"hop": "N₂ moves to another place", "its_move_Å": 5.52, "saddles_on_the_way": 1, "film's_change": {"furthest_move": "N by 5.54 Å", "move_over_0.5_Å": "2 N, 1 O and 1 Zn", "bonds_made": "3 Zn–O"}, "saddle": {"its_unstable_mode_moves_most": "N", "bonds": ["N–N at 1.097 Å"], "its_anions": [{"atom": "N", "its_metals_(and_how_many_O_each_has)": "In at 2.47 Å (5 O)", "Bader_charge_e": -0.12}, {"atom": "N", "its_metals_(and_how_many_O_each_has)": "Zn at 2.47 Å (4 O)", "Bader_charge_e": 0.01}], "atoms_within_3.5_Å_of_the_moving_N_xyz": "N 0.00 0.00 0.00; N -0.22 0.72 -0.80; O -2.25 -0.51 0.33; O 1.75 1.60 0.48; Zn -1.22 -0.70 2.04; O 1.76 -0.47 -2.24; O 0.23 -2.55 -1.46; O 0.53 -0.57 2.89; In -2.62 0.59 -1.38; In 2.36 0.23 1.92; In 2.25 1.48 -1.49; Ga 0.21 -1.31 -2.82; O 2.38 -1.84 1.11; In 2.18 -2.46 -0.81; O -1.53 -0.62 -2.98", "imaginary_wavenumber_cm⁻¹": 75}, "end": {"it_is": "an N₂ molecule", "bonds": ["N–N at 1.099 Å"], "its_anions": [{"atom": "N", "its_metals_(and_how_many_O_each_has)": "Zn at 2.48 Å (4 O)", "Bader_charge_e": -0.01}, {"atom": "N", "its_metals_(and_how_many_O_each_has)": "Zn at 2.46 Å (4 O), In at 2.48 Å (5 O)", "Bader_charge_e": -0.15}]}, "end_over_the_start_eV": {"r²SCAN": 0.47, "HSE06": 0.55, "DD-PBE0": 0.56, "HISS": 0.65, "HSE06, relaxed": 0.54}, "barrier_eV": {"r²SCAN": 0.98, "HSE06": 1.01, "DD-PBE0": 1.01, "HISS": 1.08, "HSE06, relaxed": 0.99}, "barrier's_range_across_methods": {"eV": 0.1, "percent_of_their_mean": 10}, "zero-point_change_eV": -0.04, "rates": {"100 °C": {"prefactor_THz": 98.0, "log10_of_the_rate_per_second": {"r²SCAN": 0.7, "HSE06": 0.4, "DD-PBE0": 0.3, "HISS": -0.6, "HSE06, relaxed": 0.6}, "range_in_decades": 1.4}, "250 °C": {"prefactor_THz": 88.0, "log10_of_the_rate_per_second": {"r²SCAN": 4.5, "HSE06": 4.2, "DD-PBE0": 4.2, "HISS": 3.5, "HSE06, relaxed": 4.4}, "range_in_decades": 1.0}, "400 °C": {"prefactor_THz": 85.0, "log10_of_the_rate_per_second": {"r²SCAN": 6.6, "HSE06": 6.4, "DD-PBE0": 6.4, "HISS": 5.8, "HSE06, relaxed": 6.5}, "range_in_decades": 0.8}}}], "barriers_of_the_other_hops_that_were_found,_in_r²SCAN_at_the_lower_cutoff_eV": [1.62, 3.72]}], "note_on_the_runs": "A run of rough relaxations has up to four, with the time of all and the steps of the longest.", "run_times": ["rough r²SCAN relaxations of a search, in our DFT code, 3 runs (170 atoms): 550 to 1,766 s each on 4 vCPUs (AMD EPYC, Intel Xeon).", "rough r²SCAN bands, with their saddles and descents, in our DFT code, 8 runs (170 atoms): 424 to 5,819 s each on 4 vCPUs (AMD EPYC, Intel Xeon).", "r²SCAN saddle search and single point, in our DFT code (170 atoms): 296 s on 8 vCPUs (AMD EPYC).", "single points in HSE06, DD-PBE0, HISS, with the search for lower states, in our DFT code, 2 runs (170 atoms): 675 to 679 s each on 16 vCPUs (AMD EPYC).", "HSE06 saddle search and single point, in our DFT code (170 atoms): 3,196 s on 16 vCPUs (Intel Xeon).", "r²SCAN relaxation and single point, in our DFT code (170 atoms): 238 s on 8 vCPUs (AMD EPYC).", "HSE06 relaxation and single point, in our DFT code (170 atoms): 636 s on 16 vCPUs (AMD EPYC).", "the whole cell's rough r²SCAN force constants, by finite differences, in our DFT code, 2 runs (170 atoms): 213 to 218 s each on one H100."]}